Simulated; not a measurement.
{"formula": "TmTcF7", "space_group": "P2_1", "property": "magnetic ground state among collinear orders", "method": {"name": "r²SCAN", "program": "our DFT code", "known_error": "On insulators without a U in our tests, it told rightly whether a magnet has a net moment or is an antiferromagnet in 124 of 135, missed measured ordered moments by 0.4 μB on average, and gave an order to 9 of 22 that really have none. Its competing phases and elements may have used any of our builds. Put on one zero, their energies agreed within 0.13 meV per atom in nine of ten, but about one magnetic run in fifty ended in another state."}, "notes": ["The moments are spins alone, and a site's is that within a sphere whose radius is about 0.4 of its atom's shortest bond. That holds only a third to three quarters of a 4d or 5d ion's spin.", "A label such as F2 counts that element's sites, in the structure's order.", "Tm is calculated as trivalent, with its 4f electrons held in the core, so their moment and levels are left out. Its PAW file is pslibrary's, regenerated with an added f projector that was set by agreement with VASP.", "Tm's empty 4f level may really lie below the conduction band, and narrow the gap."], "caution": "Some of these results are doubtful; see the notes after them.", "structure": {"cell": {"a": 5.811, "b": 5.58, "c": 8.015, "beta": 103.54}, "sites": [["Tm", "2a", 0.1528, 0, 0.1889], ["Tc", "2a", 0.3165, 0.9923, 0.7254], ["F", "2a", 0.0427, 0.2873, 0.0133], ["F", "2a", 0.1008, 0.2626, 0.7064], ["F", "2a", 0.0587, 0.764, 0.6956], ["F", "2a", 0.279, 0.9937, 0.4789], ["F", "2a", 0.3664, 0.9793, 0.9718], ["F", "2a", 0.4695, 0.2238, 0.2638], ["F", "2a", 0.4102, 0.7039, 0.2496]], "relaxed_in": "r²SCAN", "starting_structure": "a guess, made by putting other elements into another crystal's structure, and relaxing or resizing it with learned potentials"}, "values": {"magnetic_order_without_4f_moments": "antiferromagnetic", "kind_of_order_is_decided_in_this_method": true, "net_moment_without_4f_moments_μB_per_formula_unit": 0.0, "site_moments_without_4f_moments_μB": {"Tc": [1.72, -1.72], "F2": [0.07, -0.07], "F3": [0.06, -0.06], "F4": [0.07, -0.07], "F5": [0.08, -0.08], "F6": [0.06, -0.06], "F7": [0.06, -0.06]}, "list_of_orders": [{"order": "the ground state's order (spins opposed in half of the Tc–Tc pairs at 5.23 Å, half at 5.31 Å, half at 5.39 Å and all at 5.81 Å)", "energy_meV_per_magnetic_atom": -1.9}, {"order": "spins opposed in all of the Tc–Tc pairs at 5.23 Å, none at 5.31 Å, all at 5.39 Å and all at 5.81 Å", "energy_meV_per_magnetic_atom": -1.6}, {"order": "spins opposed in all of the Tc–Tc pairs at 5.23 Å, all at 5.31 Å, all at 5.39 Å and none at 5.81 Å", "energy_meV_per_magnetic_atom": -1.6}, {"order": "spins opposed in half of the Tc–Tc pairs at 5.23 Å, half at 5.31 Å, half at 5.39 Å and none at 5.81 Å", "energy_meV_per_magnetic_atom": -1.5}, {"order": "parallel spins", "energy_meV_per_magnetic_atom": 0}]}, "ground_state": {"method": "r²SCAN", "program": "our DFT code", "energy_above_hull_meV_per_atom": 0}, "notes_on_the_results": {"notes": ["By their coarse meshes of k-points, the list's energies can be several meV off.", "Spins are opposed in half of the Tc–Tc pairs at 5.23 Å and in half at 5.31 Å. The spins form alternating (110) layers, 4.0 Å apart.", "This is the lowest state found from 11 collinear starts. The list's distances and energies, per Tc, are from rougher runs with fewer k-points, on the structure relaxed from parallel spins. With the full k-points, and relaxed only where that promised a gain, this state lies 1.9 meV per Tc below parallel spins. Relaxing this order promised next to no gain, so its structure is the one to which the parallel start relaxed. The list leaves out further states, from −1.5 up.", "Without a U, the gap in r²SCAN of a compound with moments on an open d shell can be several times too narrow."]}}